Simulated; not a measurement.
{"formula": "Rb2TcO4", "space_group": "Pnma", "property": "magnetic ground state among collinear orders", "method": {"name": "r²SCAN", "program": "dft", "known_error": "On insulators without a U in our tests, it told rightly whether a magnet has a net moment or is an antiferromagnet in 124 of 135, missed measured ordered moments by 0.4 μB on average, and gave an order to 9 of 22 that really have none. Its competing phases and elements may have used any of our builds. Put on one zero, their energies agreed within 0.13 meV per atom in nine of ten, but about one magnetic run in fifty ended in another state."}, "notes": ["The moments are spins alone, and a site's is that within a sphere whose radius is about 0.4 of its atom's shortest bond. That holds only a third to three quarters of a 4d or 5d ion's spin.", "A label such as O1 counts that element's sites, in the structure's order."], "caution": "Some of these results are doubtful; see the notes after them.", "values": {"magnetic_order": "ferromagnetic", "kind_of_order_is_decided_in_this_method": false, "net_moment_μB_per_formula_unit": 1.0, "magnetisation_T": 0.083, "site_moments_μB": {"Tc": 0.41, "O1": 0.08, "O2": 0.05, "O3": 0.06}, "list_of_orders": [{"order": "spins opposed in half of the Tc–Tc pairs at 5.02 Å and half at 5.58 Å", "energy_meV_per_magnetic_atom": 0.0}, {"order": "spins opposed in half of the Tc–Tc pairs at 5.02 Å and all at 5.58 Å", "energy_meV_per_magnetic_atom": 0.0}, {"order": "parallel spins", "energy_meV_per_magnetic_atom": 0}, {"order": "spins opposed in none of the Tc–Tc pairs at 5.02 Å and half at 5.58 Å", "energy_meV_per_magnetic_atom": 0.0}, {"order": "spins opposed in all of the Tc–Tc pairs at 5.02 Å and all at 5.58 Å", "energy_meV_per_magnetic_atom": 1.2}]}, "structure": {"cell": {"a": 8.08, "b": 6.241, "c": 11.136}, "sites": [["Rb", "4c", 0.0093, 0.25, 0.2063], ["Rb", "4c", 0.3393, 0.25, 0.9197], ["Tc", "4c", 0.281, 0.25, 0.5774], ["O", "4c", 0.204, 0.25, 0.4278], ["O", "4c", 0.498, 0.25, 0.5676], ["O", "8d", 0.2003, 0.0243, 0.6536]], "relaxed_in": "r²SCAN", "starting_structure": "a guess, made by putting other elements into another crystal's structure, and relaxing or resizing it with learned potentials"}, "ground_state": {"method": "r²SCAN", "program": "dft", "energy_above_hull_meV_per_atom": 6}, "notes_on_the_results": {"notes": ["By their coarse meshes of k-points, the list's energies can be several meV off.", "The crystal lies 6 meV per atom above another structure of this formula, one built by analogy with a form of Rb₂RuO₄, in space group P2_1/c.", "The magnetic order is undecided, since the lowest states are too close to rank with confidence. One of them has opposed spins and no net moment, and the values are for another.", "This is the lowest state found from 11 collinear starts. The list's distances and energies, per Tc, are from rougher runs with fewer k-points, on the structure relaxed from parallel spins. With the full k-points, and relaxed only where that promised a gain, the best other state lies within 0.1 meV per Tc of it. The gap depends on the order: in r²SCAN and on the same k-points, another state, with opposed spins and no net moment, has a gap that is 0.20 eV wider. The list leaves out further states, from +0.1 up.", "Without a U, the gap in r²SCAN of a compound with moments on an open d shell can be several times too narrow."]}}